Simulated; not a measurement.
{"formula": "Cu11Zn", "space_group": "P2/m", "property": "plasma frequency and Fermi velocity", "method": {"name": "r²SCAN", "program": "The DFT code and BoltzTraP2 26.3.1", "known_error": "In our tests on 28 metals, its plasma frequencies missed the measured ones by 13% in the median and were mostly too high, most of all in the magnets Fe and FeSn, at 1.7 and 2.6 times the measured."}, "notes": ["BoltzTraP2 interpolated the bands from 8128 irreducible k-points. The sums over the Fermi surface are at 300 K, without spin–orbit coupling. The plasma frequency is Drude's, unscreened. All electrons are taken to have one mean free path λ, which isn't calculated. Correlations that make electrons heavier are left out."], "structure": {"cell": {"a": 4.409, "b": 5.066, "c": 6.229, "beta": 89.56}, "sites": [["Cu", "1a", 0, 0, 0], ["Cu", "2j", 0.5, 0.2483, 0], ["Cu", "2m", 0.3337, 0, 0.6671], ["Cu", "2n", 0.3343, 0.5, 0.6651], ["Cu", "4o", 0.1674, 0.2489, 0.335], ["Zn", "1b", 0, 0.5, 0]], "relaxed_in": "r²SCAN", "starting_structure": "a guess, made by putting other elements into another crystal's structure, and relaxing or resizing it with learned potentials"}, "values": {"plasma_frequency_eV": 8.46, "rms_fermi_velocity_1e5_m_per_s": 10.6, "resistivity_times_mean_free_path_1e-16_ohm_m2": 7.5, "lowest_plasma_frequency_eV": 8.14, "highest_plasma_frequency_eV": 8.83, "resistivity_times_mean_free_path_along_best_axis_1e-16_ohm_m2": 6.98, "resistivity_times_mean_free_path_along_worst_axis_1e-16_ohm_m2": 8.08}, "ground_state": {"method": "r²SCAN", "program": "dft", "energy_above_hull_meV_per_atom": 2, "magnetic_order": "none"}, "notes_on_the_results": {"notes": ["The plasma frequency is 8.83 eV at 27° from [101], 8.41 along b and 8.14 at 8° from [10−1], with a root mean square of 8.46. On their own k-mesh, these sums have 0.28 states per eV and atom at the Fermi level.", "The resistivity times λ is 6.98 × 10⁻¹⁶ Ω m² at 27° from [101], 7.52 along b and 8.08 at 8° from [10−1], with a harmonic mean of 7.50."]}, "run_times": {"this_property": ["r²SCAN single point with band energies, 26 runs (12 atoms, 324 k-points): from 16 s (bands at 164 k-points) to 49 s (bands at 598 k-points) on 16 vCPUs, summing to 12 min.", "BoltzTraP2, band interpolation and Boltzmann transport, 4 runs (12 atoms): from 11 s (7 bands, 424 irreducible k-points) to 51 s (8 bands, 2,988 irreducible k-points) on 4 vCPUs (Intel Xeon), summing to 92 s.", "BoltzTraP2, band interpolation and Boltzmann transport (12 atoms, 8 bands, 8,128 irreducible k-points): 2.9 min on 32 vCPUs (Intel Xeon).", "Together these used 4.9 vCPU-hours."]}}